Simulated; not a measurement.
{"formula": "Cs2SnS4", "space_group": "C2/m", "property": "band gap", "method": {"name": "HSE06, without phonons or spin–orbit coupling, but for the values that name the coupling", "program": "dft", "known_error": "In our tests on 150 semiconductors to which it gave 1 to 4 eV, HSE06 missed the measured gap by 0.3 eV on average, and was up to about 1 eV too narrow in ionic ones."}, "notes": ["HSE06's band edges were sought on its k-mesh, at points where the ground state's bands lie at or near their edges, and where its own levels pointed to a narrower gap. So a place that symmetry doesn't fix is usually taken from those bands, and is only rough.", "The change that spin–orbit coupling makes to the gap is from HSE06 made self-consistent with it.", "Coordinates of k are in the reciprocal axes of the conventional cell."], "caution": "The crystal's structure or ground state is in some doubt; see the notes after the results.", "values": {"band_gap_eV": 2.97, "gap_type": "indirect", "valence_top_at": "zone-boundary point k = (1, 0, 0)", "conduction_bottom_at": "Γ", "least_direct_gap_eV": 3.11, "least_direct_gap_at": "near k = (0.41, 0, −0.07)", "band_gap_with_spin_orbit_eV": 2.97, "least_direct_gap_with_spin_orbit_eV": 3.11}, "structure": {"cell": {"a": 15.106, "b": 7.445, "c": 9.957, "beta": 122.65}, "sites": [["Cs", "4i", 0.0833, 0, 0.3486], ["Cs", "4i", 0.3375, 0, 0.2071], ["Sn", "4i", 0.339, 0, 0.7888], ["S", "4i", 0.1753, 0, 0.7605], ["S", "4i", 0.3744, 0, 0.5889], ["S", "8j", 0.0764, 0.243, 0.0248]], "relaxed_in": "r²SCAN+rVV10", "starting_structure": "a guess, made by putting other elements into another crystal's structure, and relaxing or resizing it with learned potentials"}, "ground_state": {"method": "r²SCAN+rVV10", "program": "dft", "energy_above_hull_meV_per_atom": 18, "band_gap_eV": 2.32, "band_gap_with_spin_orbit_eV": 2.32, "magnetic_order": "none"}, "notes_on_the_results": {"notes": ["The remaining notes are on the crystal's structure and ground state.", "Learned potentials relaxed some other structures of this formula and put them higher, and DFT didn't calculate them, so one may still be lower."]}, "run_times": {"this_property": ["HSE06 single point with band energies, 2 runs (14 atoms): 26 s (3×3×3 k-mesh, bands at 4 k-points) and 26 s (12 k-points, bands at 2 k-points) on 16 vCPUs (Intel Xeon).", "HSE06+SOC single point with band energies (14 atoms, 12 k-points, bands at 2 k-points): 76 s on 32 vCPUs (Intel Xeon).", "Together these used 54 vCPU-minutes."]}}